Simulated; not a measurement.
{"solid": "HfB2", "about": "A crystal that was calculated as a possible film or rival in conductors' atomic layer deposition. It may be unstable, or no solid at these temperatures. It was relaxed from a database's structure, with no shaking. No other forms were searched, so this needn't be the lowest or the usual one.", "method": "Plane-wave PAW DFT, with no Hubbard U or spin–orbit coupling. rev-vdW-DF2 made the structures, and the other functionals are single points on those. Each energy had a search for lower electronic states, and is extrapolated to no smearing. optB88-vdW is close kin to rev-vdW-DF2, so their agreement shows little, and RPBE has no dispersion, which leaves layered and molecular crystals strained or unbound. Every functional's thermal terms come from rev-vdW-DF2's harmonic phonons (by phonopy), at a fixed volume, with no electronic, magnetic or configurational entropy. Melting, sublimation and other changes of phase are ignored.", "lab_check": "This sort of solid hasn't been checked against measurements here.", "formation_in_eV_an_atom": {"from": "solid Hf and α-boron", "static_energy": {"rev-vdW-DF2": -1.03, "r²SCAN+rVV10": -1.096, "optB88-vdW": -0.99, "RPBE": -0.981}, "agreement_on_that": "The methods agree on the sign, and range over 0.12 eV an atom, or 11% of their mean.", "enthalpy_at_298_K": {"rev-vdW-DF2": -1.037, "r²SCAN+rVV10": -1.103, "optB88-vdW": -0.997, "RPBE": -0.989}, "free_energy_at_200_°C": {"rev-vdW-DF2": -1.017, "r²SCAN+rVV10": -1.083, "optB88-vdW": -0.977, "RPBE": -0.969}, "free_energy_at_300_°C": {"rev-vdW-DF2": -1.013, "r²SCAN+rVV10": -1.079, "optB88-vdW": -0.974, "RPBE": -0.965}, "free_energy_at_400_°C": {"rev-vdW-DF2": -1.01, "r²SCAN+rVV10": -1.076, "optB88-vdW": -0.97, "RPBE": -0.961}}, "in_rev-vdW-DF2": {"space_group": "P6/mmm (191)", "volume_in_Å³_an_atom": 9.88, "shortest_distances_in_Å": {"B–B": 1.811, "B–Hf": 2.511, "Hf–Hf": 3.136}, "structure": {"cell": {"a_Å": 3.136, "b_Å": 3.136, "c_Å": 3.48, "alpha": 90.0, "beta": 90.0, "gamma": 120.0}, "fractional_positions": "Hf 0.0000 0.0000 0.0000; B 0.3333 0.6667 0.5000; B 0.6667 0.3333 0.5000"}, "phonons": {"atoms_in_the_supercell": 48, "highest_in_cm⁻¹_with_no_LO–TO_splitting": 816, "zero_point_energy_in_eV_an_atom": 0.088, "entropy_at_298_K_in_J/K_a_mole_of_formula_units": 42.8}}, "run_times": ["rev-vdW-DF2 relaxation of a crystal (3 atoms): 7 s on 16 vCPUs (Intel Xeon).", "rev-vdW-DF2 single point, with a search for lower electronic states (3 atoms): 7 s on 16 vCPUs (AMD EPYC).", "r²SCAN+rVV10 single point, with a search for lower electronic states (3 atoms): 7 s on 16 vCPUs (AMD EPYC).", "optB88-vdW single point, with a search for lower electronic states (3 atoms): 10 s on 16 vCPUs (Intel Xeon).", "RPBE single point, with a search for lower electronic states (3 atoms): 7 s on 16 vCPUs (AMD EPYC).", "rev-vdW-DF2 forces for phonopy's finite displacements, in the DFT code (48 atoms): 59 s on 16 vCPUs (AMD EPYC)."]}